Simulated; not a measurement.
{"material": "Pmn2₁ Cu₂ZnSiS₄(010) on I-42m Zr₃GeO₈(101)", "family": "junctions of semiconductors and insulators", "design": {"substrate": "Zr3GeO8", "film": "Cu2ZnSiS4", "fit": 1}, "method": "One abrupt interface between two stoichiometric slabs in vacuum, at 0 K, with the film strained to the substrate. Indices are on the axes of each space group's standard setting. Each crystal was relaxed beforehand in r²SCAN+rVV10 in VASP. The learned potential PET-MAD ranked its faces and endings, and with D3 chose the arrangement, and but for magnetic metals and some other magnets set the film's thinning and inner displacements and each slab's far face, which DFT holds as they are. r²SCAN+rVV10 in our DFT code (PAW, 480 eV, dipole correction) relaxed up to 6 Å on each side of the interface, and the same atoms of each slab alone, for up to three pairs of endings. The values are those of the pair with the highest work of separation less the cost of its two cuts, which is the potential's less what the bare slabs gain in DFT. Band edges are those of the unstrained bulk crystals in HSE06, plus any spin–orbit shift from r²SCAN in VASP, lined up by the atoms' potentials in each slab's middle, and followed to the interface along any field there.", "check_against_measurements": {"summary": "The valence offsets were compared with published measurements on 103 pairs, whatever face was measured, and the conduction offsets on 40, many of them derived from measured gaps. They were 0.91 and 0.93 eV off (root mean square). Half of the valence offsets were within 0.38 eV, but 19 missed by over 1 eV, and the worst by 3.9 eV. Sorted afterwards, those with a face that is said to be made neutral by a partly filled plane, or with a warning of a field, did no better than predicting no change, and those with a gap of over 6 eV were about 1.2 eV off. The work and the dipole are unchecked. About a fifth of the library was added after this comparison: most of its magnets, ordered alloys and semimetals, every crystal of over 24 atoms, and those with Pr, Nd or a noble gas.", "properties": {"valence offset": {"bar": "missed, with a mean error in a change of 0.92 eV, against a bar of 0.35 and 1.76 for predicting no change", "least_change_taken_as_resolved": "0.95 eV"}, "conduction offset": {"bar": "missed, with a mean error in a change of 0.70 eV, against a bar of 0.35 and 1.42 for predicting no change", "least_change_taken_as_resolved": "0.95 eV"}}}, "known_limit": "Our DFT code often warns that a k-mesh, which is shifted off Γ, lacks the crystal's symmetry. For 107 bulk crystals with that warning, the HSE06 gaps were within 0.1 eV of VASP's. Its effect on the slabs is untested.", "warnings": ["Nothing tests how far the two crystals would react in time, or whether this interface could be grown. Other faces, endings or oxygen contents can give very different values."], "caution": "Some of these results are doubtful; see the notes after them.", "substrate": {"formula": "Zr3GeO8", "space_group": "I-42m", "lattice_lengths_A": [5.009, 5.009, 10.454], "face": "(101)", "cells_in_the_ending": 1, "outer_planes_before_relaxing": "ZrO, O₂ at 0.8 Å, Ge at 1.4 Å, O₂ at 2.0 Å", "on_the_relaxed_bare_face": "each element's outermost atom lies at a depth of 0.0 Å for O, 0.6 Å for Zr and 1.2 Å for Ge", "hse06_gap_eV": 5.72, "r2scan_rvv10_gap_without_spin_orbit_coupling_eV": 4.58, "spin_orbit_coupling_included": true, "bare_ionisation_energy_eV": 7.28, "bare_electron_affinity_eV": 1.57}, "film": {"formula": "Cu2ZnSiS4", "space_group": "Pmn2_1", "lattice_lengths_A": [7.283, 6.384, 6.099], "face": "(010)", "cells_in_the_ending": 1, "outer_planes_before_relaxing": "Cu₂S₂, ZnSiS₂ at 1.1 Å", "on_the_relaxed_bare_face": "each element's outermost atom lies at a depth of 0.0 Å for S, 0.7 Å for Cu, 1.1 Å for Si and 1.2 Å for Zn", "note": "The lattice lengths are the unstrained crystal's, and the bare levels the strained film's.", "hse06_gap_eV": 2.7, "r2scan_rvv10_gap_without_spin_orbit_coupling_eV": 1.81, "spin_orbit_coupling_included": true, "bare_ionisation_energy_eV": 5.82, "bare_electron_affinity_eV": 3.12}, "fit": "2 cells of Cu₂ZnSiS₄(010) on 3 of Zr₃GeO₈(101), with [101] along [1-3-1], in 87.1 Å² and 240 atoms; the film is strained by +3.2% and −5.0% in the plane and +0.6% along its normal", "values": {"valence_offset_eV": 2.58, "conduction_offset_eV": -0.44, "work_of_separation_J_per_m2": 0.71, "shortest_distance_across_A": 2.01, "interface_dipole_eV": 1.11, "alignment": "straddling (type I), with the lower conduction edge in Cu₂ZnSiS₄ and the higher valence edge in Cu₂ZnSiS₄"}, "standard_errors": {}, "definitions": {"valence_offset_eV": "The film's valence edge less the substrate's.", "conduction_offset_eV": "The film's conduction edge less the substrate's.", "work_of_separation_J_per_m2": "The energy to part the interface into two relaxed slabs, with the film still strained.", "shortest_distance_across_A": "The shortest distance between an atom of the substrate and one of the film.", "interface_dipole_eV": "How far joining raises the film's levels against the substrate's, from where a common vacuum level puts them."}, "search": ["the learned potential PET-MAD, with D3's dispersion, relaxed 96 placings of 3 pairs of endings, and has a work of separation of 0.83 J/m² for this one", "Zr₃GeO₈ ends, before relaxing and in one cell of its face, in ZrO, O₂ at 0.8 Å, Ge at 1.4 Å, O₂ at 2.0 Å", "Cu₂ZnSiS₄ ends, before relaxing and in one cell of its face, in Cu₂S₂, ZnSiS₂ at 1.1 Å"], "other_endings": ["in the same DFT with Zr₃GeO₈ ending in ZrO, O at 0.3 Å, ZrO at 1.2 Å, O₂ at 1.8 Å, which ranks 0.04 J/m² behind: valence offset +1.81 eV, conduction offset −1.21 eV, dipole +0.18 eV and work of separation 0.67 J/m², with a bare ionisation energy of 7.44 eV for Zr₃GeO₈ and Cu–O nearest across (its joined cell's furthest atom, of O, moved 0.75 Å)", "in the same DFT with Zr₃GeO₈ ending in O, ZrO at 0.6 Å, ZrO at 1.5 Å, O at 1.8 Å (the cut goes through a plane of O₂, and leaves it partly filled, with O), which ranks 0.05 J/m² behind: valence offset +1.96 eV, conduction offset −1.05 eV, dipole +0.38 eV and work of separation 0.83 J/m², with a bare ionisation energy of 7.40 eV for Zr₃GeO₈ and Cu–O nearest across (its joined cell's furthest atom, of O, moved 0.65 Å)"], "bonding": "shortest distance across 2.01 Å (Cu–O, the film's atom first); contacts within 1.17 times their covalent radii and 0.7 Å of both atoms' shortest: Cu–O 4.6 per nm² at 2.01–2.17 Å, S–Zr 3.4 per nm² at 2.69–3.01 Å", "structure": {"cell_A": [[7.513, 5.796, 0.0], [-7.513, 5.796, 0.0], [0.0, 0.0, 50.4]], "symbols": "O Zr O O Zr O O Ge O O Zr O O Zr O O Zr O O Ge O O Zr O O Zr O O Zr O O Ge O O Zr O O Zr O O Zr O O Ge O O Zr O O Zr O O Zr O O Ge O O Zr O O Zr O O Zr O O Ge O O Zr O O Zr O O Zr O O Ge O O Zr O O Zr O O Zr O O Ge O O Zr O O Zr O O Zr O O Ge O O Zr O O Zr O O Zr O O Ge O O Zr O O Zr O O Zr O O Ge O O Zr O O Zr O O Zr O O Ge O O Zr O S S Cu Cu S Si Zn S S Zn Si S Cu Cu S S S S Cu Cu S Si Zn S S Zn Si S Cu Cu S S S S Cu Cu S Si Zn S S Zn Si S Cu Cu S S S S Cu Cu S Si Zn S S Zn Si S Cu Cu S S S S Cu Cu S Si Zn S S Zn Si S Cu Cu S S S S Cu Cu S Si Zn S S Zn Si S Cu Cu S S", "substrate_atoms": 144, "positions_from_the_learned_potential_A": [[-1.04, 7.32, 6.79], [2.79, 8.81, 7.46], [-4.06, 4.84, 7.13], [1.18, 10.21, 8.13], [-0.04, 6.25, 8.16], [1.57, 7.55, 8.62], [-1.07, 8.64, 9.09], [0.1, 9.93, 9.49], [-3.53, 5.36, 10.04], [-0.98, 6.18, 10.05], [2.49, 7.44, 10.56], [1.12, 9.4, 10.82], [-4.05, 3.16, 11.59], [-4.99, 5.1, 11.72], [0.98, 7.02, 11.87], [-1.44, 6.56, 12.6], [-0.0, 8.54, 12.84], [1.52, 9.82, 13.31], [-3.57, 4.87, 13.41], [2.5, 6.18, 13.97], [1.44, 7.49, 14.52], [-0.99, 8.34, 14.62], [2.5, 9.62, 15.09], [-1.44, 5.8, 15.33], [-4.02, 5.34, 16.05], [-0.0, 7.26, 16.22], [0.99, 9.19, 16.39], [3.57, 8.73, 17.11], [-0.0, 10.7, 17.35], [-0.99, 6.19, 17.83], [1.44, 7.04, 17.92], [2.5, 8.35, 18.48], [1.44, 9.65, 19.06], [-3.5, 4.73, 19.17], [-0.02, 6.03, 19.6], [-1.37, 7.95, 19.78], [0.99, 7.52, 20.67], [-0.0, 9.44, 20.73], [-6.49, 5.53, 20.93], [-3.92, 5.08, 21.73], [2.5, 6.93, 21.92], [-1.11, 8.38, 22.24], [1.27, 9.37, 22.7], [-4.91, 4.71, 23.17], [-0.88, 6.18, 23.56], [1.65, 7.02, 23.71], [0.0, 8.07, 23.89], [-3.85, 4.02, 24.45], [1.46, 1.52, 6.79], [-2.21, 8.81, 7.46], [5.96, 4.84, 7.13], [3.69, 4.41, 8.13], [-5.05, 6.25, 8.16], [-3.44, 7.55, 8.62], [1.43, 2.84, 9.09], [2.61, 4.14, 9.49], [6.49, 5.36, 10.04], [-5.99, 6.18, 10.05], [-2.52, 7.44, 10.56], [3.62, 3.61, 10.82], [-1.54, 8.96, 11.59], [5.02, 5.1, 11.72], [-4.03, 7.02, 11.87], [-6.44, 6.56, 12.6], [2.5, 2.74, 12.84], [4.02, 4.03, 13.31], [-1.07, 10.67, 13.41], [-2.5, 6.18, 13.97], [-3.57, 7.49, 14.52], [1.52, 2.54, 14.62], [-2.5, 9.62, 15.09], [-6.44, 5.8, 15.33], [5.99, 5.34, 16.05], [-5.01, 7.26, 16.22], [3.49, 3.39, 16.39], [-1.44, 8.73, 17.11], [2.5, 4.91, 17.35], [-5.99, 6.19, 17.83], [-3.57, 7.04, 17.92], [-2.5, 8.35, 18.48], [3.95, 3.86, 19.05], [-0.98, 10.53, 19.17], [-5.02, 6.03, 19.6], [1.09, 2.15, 19.83], [-4.0, 7.54, 20.63], [2.5, 3.64, 20.74], [3.54, 5.49, 20.92], [6.13, 5.1, 21.72], [-2.54, 6.96, 21.94], [1.45, 2.5, 22.28], [3.74, 3.56, 22.74], [5.08, 4.68, 23.11], [-5.93, 6.06, 23.71], [-3.55, 6.96, 23.65], [2.37, 2.25, 23.98], [-1.29, 9.88, 24.37], [3.97, 7.32, 6.79], [0.29, 3.01, 7.46], [0.95, 4.84, 7.13], [-1.32, 4.41, 8.13], [4.97, 6.25, 8.16], [-0.93, 1.76, 8.62], [-3.57, 2.84, 9.09], [-2.4, 4.14, 9.49], [1.48, 5.36, 10.04], [4.03, 6.18, 10.05], [-0.01, 1.65, 10.56], [-1.39, 3.61, 10.82], [0.96, 3.16, 11.59], [0.01, 5.1, 11.72], [-1.52, 1.23, 11.87], [3.57, 6.56, 12.6], [-2.5, 2.74, 12.84], [-0.99, 4.03, 13.31], [1.44, 4.87, 13.41], [-0.0, 0.39, 13.97], [-1.07, 1.69, 14.52], [4.02, 8.34, 14.62], [-0.0, 3.82, 15.09], [3.57, 5.8, 15.33], [0.99, 5.34, 16.05], [5.01, 7.26, 16.22], [-1.52, 3.39, 16.39], [1.07, 2.93, 17.11], [-2.5, 4.91, 17.35], [4.02, 6.19, 17.83], [-1.07, 1.24, 17.92], [-0.0, 2.55, 18.48], [-1.07, 3.85, 19.05], [1.53, 4.73, 19.18], [4.99, 6.02, 19.59], [3.62, 7.93, 19.8], [-1.53, 1.73, 20.66], [-2.52, 3.66, 20.73], [-1.5, 5.53, 20.92], [1.1, 5.05, 21.73], [-0.04, 1.15, 21.89], [3.9, 8.38, 22.24], [-1.26, 3.57, 22.67], [0.04, 4.72, 23.13], [4.19, 6.16, 23.52], [-0.85, 1.27, 23.76], [-2.57, 2.28, 23.89], [1.03, 4.04, 24.44], [0.86, 10.29, 43.6], [4.36, 4.49, 43.61], [0.7, 8.25, 42.84], [-2.99, 8.25, 42.85], [2.61, 7.18, 42.51], [-4.9, 5.05, 42.5], [6.37, 4.92, 42.4], [-1.15, 7.27, 42.19], [-4.9, 4.43, 40.42], [2.61, 7.93, 40.32], [-1.15, 7.96, 40.17], [-1.15, 10.08, 40.16], [0.78, 5.06, 39.25], [-3.08, 5.06, 39.25], [0.63, 7.3, 39.16], [-2.92, 7.31, 39.16], [0.84, 10.22, 37.04], [4.37, 4.42, 37.04], [0.71, 7.98, 37.0], [-2.97, 7.98, 36.99], [2.61, 7.19, 36.08], [-4.91, 5.07, 36.0], [6.37, 5.03, 35.91], [-1.13, 7.33, 35.84], [-4.89, 4.44, 33.97], [2.62, 7.93, 33.9], [-1.15, 7.97, 33.8], [-1.14, 10.09, 33.73], [0.78, 5.08, 32.82], [-3.05, 5.08, 32.81], [0.62, 7.32, 32.77], [-2.91, 7.32, 32.76], [0.88, 10.22, 30.65], [4.37, 4.46, 30.6], [0.71, 7.98, 30.58], [-2.97, 8.02, 30.6], [2.61, 7.21, 29.63], [-4.89, 5.06, 29.56], [6.42, 5.08, 29.53], [-1.15, 7.33, 29.49], [-4.96, 4.54, 27.53], [2.53, 8.08, 27.49], [-1.23, 8.01, 27.47], [-0.99, 10.1, 27.38], [0.76, 5.03, 26.17], [-3.17, 5.05, 26.11], [0.53, 7.3, 26.42], [-2.94, 7.33, 26.39], [0.86, 4.5, 43.6], [-3.15, 4.49, 43.61], [0.7, 2.45, 42.84], [-2.99, 2.45, 42.85], [-4.9, 7.18, 42.51], [2.61, 5.05, 42.5], [-1.15, 4.92, 42.4], [-1.15, 1.47, 42.19], [2.61, 4.43, 40.42], [2.61, 2.13, 40.32], [-1.15, 2.17, 40.17], [-1.15, 4.28, 40.16], [0.78, 10.86, 39.25], [4.44, 5.06, 39.25], [0.63, 1.51, 39.16], [4.59, 7.31, 39.16], [0.84, 4.43, 37.04], [-3.15, 4.42, 37.04], [0.71, 2.19, 37.0], [4.54, 7.98, 36.99], [-4.9, 7.19, 36.08], [2.61, 5.07, 36.0], [-1.15, 5.03, 35.91], [-1.13, 1.54, 35.84], [2.62, 4.44, 33.97], [2.62, 2.14, 33.9], [-1.15, 2.18, 33.8], [-1.14, 4.29, 33.73], [0.78, 10.88, 32.82], [4.46, 5.08, 32.81], [0.62, 1.53, 32.77], [4.6, 7.32, 32.76], [0.82, 4.46, 30.6], [-3.12, 4.43, 30.62], [0.7, 2.22, 30.6], [4.52, 7.98, 30.56], [-4.9, 7.18, 29.78], [2.59, 5.09, 29.56], [-1.18, 5.03, 29.38], [-1.12, 1.59, 29.43], [2.53, 4.41, 27.53], [2.67, 2.07, 27.62], [-1.06, 2.23, 27.38], [-1.2, 4.33, 27.16], [7.25, 5.61, 25.15], [4.54, 5.16, 27.01], [0.7, 1.43, 26.43], [4.61, 7.31, 26.46]], "relaxed_positions_A": [[-1.04, 7.32, 6.79], [2.79, 8.81, 7.46], [-4.06, 4.84, 7.13], [1.18, 10.21, 8.13], [-0.04, 6.25, 8.16], [1.57, 7.55, 8.62], [-1.07, 8.64, 9.09], [0.1, 9.93, 9.49], [-3.53, 5.36, 10.04], [-0.98, 6.18, 10.05], [2.49, 7.44, 10.56], [1.12, 9.4, 10.82], [-4.05, 3.16, 11.59], [-4.99, 5.1, 11.72], [0.98, 7.02, 11.87], [-1.44, 6.56, 12.6], [0.0, 8.54, 12.84], [1.52, 9.82, 13.31], [-3.57, 4.87, 13.41], [2.5, 6.18, 13.97], [1.44, 7.49, 14.52], [-0.99, 8.34, 14.62], [2.5, 9.62, 15.09], [-1.44, 5.8, 15.33], [-4.02, 5.34, 16.05], [0.0, 7.26, 16.22], [0.99, 9.19, 16.39], [3.57, 8.73, 17.11], [0.0, 10.7, 17.35], [-0.99, 6.19, 17.83], [1.44, 7.04, 17.92], [2.5, 8.35, 18.48], [1.43, 9.64, 19.04], [-3.51, 4.73, 19.15], [-0.02, 6.03, 19.62], [-1.36, 7.96, 19.76], [1.0, 7.52, 20.65], [-0.01, 9.44, 20.73], [-6.52, 5.53, 20.91], [-3.95, 5.09, 21.7], [2.5, 6.94, 21.92], [-1.12, 8.38, 22.23], [1.26, 9.38, 22.68], [-4.93, 4.72, 23.16], [-0.9, 6.2, 23.55], [1.62, 7.01, 23.68], [-0.01, 8.09, 23.89], [-3.88, 4.04, 24.44], [1.46, 1.52, 6.79], [-2.21, 8.81, 7.46], [5.96, 4.84, 7.13], [3.69, 4.41, 8.13], [-5.05, 6.25, 8.16], [-3.44, 7.55, 8.62], [1.43, 2.84, 9.09], [2.61, 4.14, 9.49], [6.49, 5.36, 10.04], [-5.99, 6.18, 10.05], [-2.52, 7.44, 10.56], [3.62, 3.61, 10.82], [-1.54, 8.96, 11.59], [5.02, 5.1, 11.72], [-4.03, 7.02, 11.87], [-6.44, 6.56, 12.6], [2.5, 2.74, 12.84], [4.02, 4.03, 13.31], [-1.07, 10.67, 13.41], [-2.5, 6.18, 13.97], [-3.57, 7.49, 14.52], [1.52, 2.54, 14.62], [-2.5, 9.62, 15.09], [-6.44, 5.8, 15.33], [5.99, 5.34, 16.05], [-5.01, 7.26, 16.22], [3.49, 3.39, 16.39], [-1.44, 8.73, 17.11], [2.5, 4.91, 17.35], [-5.99, 6.19, 17.83], [-3.57, 7.04, 17.92], [-2.5, 8.35, 18.48], [3.94, 3.85, 19.04], [-0.99, 10.53, 19.15], [-5.02, 6.03, 19.62], [1.11, 2.15, 19.8], [-3.99, 7.54, 20.62], [2.49, 3.64, 20.74], [3.51, 5.5, 20.9], [6.09, 5.1, 21.69], [-2.56, 6.96, 21.97], [1.43, 2.51, 22.26], [3.73, 3.56, 22.72], [5.06, 4.69, 23.11], [-5.98, 6.08, 23.64], [-3.6, 6.95, 23.64], [2.31, 2.25, 23.99], [-1.33, 9.89, 24.34], [3.97, 7.32, 6.79], [0.29, 3.01, 7.46], [0.95, 4.84, 7.13], [-1.32, 4.41, 8.13], [4.97, 6.25, 8.16], [-0.93, 1.76, 8.62], [-3.57, 2.84, 9.09], [-2.4, 4.14, 9.49], [1.48, 5.36, 10.04], [4.03, 6.18, 10.05], [-0.01, 1.65, 10.56], [-1.39, 3.61, 10.82], [0.96, 3.16, 11.59], [0.01, 5.1, 11.72], [-1.52, 1.23, 11.87], [3.57, 6.56, 12.6], [-2.5, 2.74, 12.84], [-0.99, 4.03, 13.31], [1.44, 4.87, 13.41], [0.0, 0.39, 13.97], [-1.07, 1.69, 14.52], [4.02, 8.34, 14.62], [0.0, 3.82, 15.09], [3.57, 5.8, 15.33], [0.99, 5.34, 16.05], [5.01, 7.26, 16.22], [-1.52, 3.39, 16.39], [1.07, 2.93, 17.11], [-2.5, 4.91, 17.35], [4.02, 6.19, 17.83], [-1.07, 1.24, 17.92], [0.0, 2.55, 18.48], [-1.08, 3.85, 19.04], [1.51, 4.73, 19.16], [5.0, 6.03, 19.61], [3.63, 7.93, 19.78], [-1.52, 1.74, 20.65], [-2.53, 3.66, 20.73], [-1.53, 5.55, 20.9], [1.06, 5.06, 21.71], [-0.05, 1.14, 21.92], [3.88, 8.39, 22.23], [-1.29, 3.6, 22.67], [0.03, 4.74, 23.13], [4.16, 6.17, 23.5], [-0.89, 1.27, 23.74], [-2.59, 2.3, 23.9], [1.03, 4.06, 24.42], [0.87, 10.27, 43.61], [4.38, 4.48, 43.61], [0.71, 8.23, 42.85], [-2.98, 8.23, 42.86], [2.63, 7.17, 42.52], [-4.89, 5.03, 42.51], [6.38, 4.91, 42.41], [-1.13, 7.25, 42.2], [-4.89, 4.42, 40.43], [2.62, 7.91, 40.33], [-1.13, 7.95, 40.18], [-1.14, 10.06, 40.17], [0.79, 5.04, 39.26], [-3.06, 5.04, 39.26], [0.64, 7.29, 39.17], [-2.91, 7.29, 39.17], [0.85, 10.21, 37.05], [4.38, 4.41, 37.05], [0.72, 7.97, 37.01], [-2.96, 7.96, 37.0], [2.63, 7.17, 36.09], [-4.89, 5.06, 36.01], [6.38, 5.01, 35.91], [-1.12, 7.32, 35.85], [-4.88, 4.42, 33.98], [2.63, 7.92, 33.91], [-1.14, 7.95, 33.81], [-1.13, 10.07, 33.74], [0.79, 5.07, 32.83], [-3.04, 5.07, 32.82], [0.63, 7.31, 32.78], [-2.9, 7.31, 32.77], [0.88, 10.2, 30.66], [4.39, 4.44, 30.61], [0.72, 7.97, 30.59], [-2.97, 8.01, 30.61], [2.62, 7.19, 29.62], [-4.88, 5.04, 29.58], [6.43, 5.05, 29.52], [-1.14, 7.3, 29.5], [-4.95, 4.52, 27.54], [2.53, 8.06, 27.49], [-1.23, 7.98, 27.48], [-0.98, 10.08, 27.37], [0.79, 5.02, 26.23], [-3.13, 5.03, 26.14], [0.53, 7.29, 26.41], [-2.93, 7.31, 26.38], [0.87, 4.48, 43.61], [-3.14, 4.48, 43.61], [0.71, 2.44, 42.85], [-2.98, 2.43, 42.86], [-4.89, 7.17, 42.52], [2.62, 5.03, 42.51], [-1.13, 4.91, 42.41], [-1.13, 1.45, 42.2], [2.62, 4.42, 40.43], [2.62, 2.12, 40.33], [-1.13, 2.15, 40.18], [-1.14, 4.27, 40.17], [0.79, 10.84, 39.26], [4.45, 5.04, 39.26], [0.64, 1.49, 39.17], [4.61, 7.29, 39.17], [0.85, 4.41, 37.05], [-3.13, 4.41, 37.05], [0.72, 2.17, 37.01], [4.55, 7.96, 37.0], [-4.89, 7.17, 36.09], [2.62, 5.06, 36.01], [-1.13, 5.01, 35.91], [-1.12, 1.52, 35.85], [2.63, 4.42, 33.98], [2.63, 2.12, 33.91], [-1.14, 2.16, 33.81], [-1.13, 4.28, 33.74], [0.79, 10.86, 32.83], [4.48, 5.07, 32.82], [0.63, 1.51, 32.78], [4.61, 7.31, 32.77], [0.83, 4.43, 30.6], [-3.11, 4.4, 30.63], [0.71, 2.2, 30.61], [4.52, 7.96, 30.57], [-4.88, 7.16, 29.78], [2.6, 5.07, 29.56], [-1.17, 5.0, 29.4], [-1.11, 1.57, 29.42], [2.57, 4.38, 27.52], [2.68, 2.04, 27.62], [-1.05, 2.21, 27.38], [-1.19, 4.31, 27.17], [7.21, 5.58, 25.22], [4.56, 5.14, 26.93], [0.71, 1.42, 26.4], [4.61, 7.3, 26.45]], "largest_force_eV_per_A": 0.06}, "notes_on_the_results": {"warnings": ["The joined cell has rearranged, moving an atom of Cu in Cu₂ZnSiS₄ by 1.7 Å, and another search could end elsewhere."]}, "run_times": ["structure search with the learned potential PET-MAD and D3 (240 atoms): 1,203 s on 16 vCPUs (AMD EPYC).", "r²SCAN+rVV10 potentials and edges of a bulk crystal in our DFT code, 2 runs (12 to 16 atoms): 9 to 27 s each on 16 vCPUs (AMD EPYC, Intel Xeon).", "HSE06 band edges of a bulk crystal in our DFT code, 2 runs (12 to 16 atoms): 13 to 15 s each on 16 vCPUs (AMD EPYC).", "r²SCAN+rVV10 relaxation of a slab in our DFT code, 7 runs (96 to 240 atoms): 48 to 1,268 s each on 16 vCPUs (AMD EPYC).", "r²SCAN+rVV10 single point of a slab in our DFT code, 7 runs (96 to 240 atoms): 25 to 346 s each on 16 vCPUs (AMD EPYC)."]}